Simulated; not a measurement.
{"series": "The 180° wall on (010), with the tetragonal pattern reversed and the polar layers in register, which is locally Pbca, moving so that the threefold oxygens pass through the cations' plane, into the next tetrahedron along c, with Y in place of a cation paired with a vacancy of O, with a charge of +1, at (0, 0, 0) and (−0.25, −0.25, −0.25) of the non-polar parent's cell, in a supercell of 168 sites", "what_changes": "the crystal", "about": "These values are gathered from the members' own records, and the series may have further members that aren't given here. A pair of members is compared in the methods that have both. The methods disagree on it if two put it in opposite orders, each by more than any stated margin, and it's otherwise too close to tell if one is within that margin. Signs are counted likewise. A percentage is null where the mean size is within the margin. Agreement between methods doesn't show that they're right.", "quantities": [{"quantity": "the defect's binding energy to the wall, in eV", "methods_and_checks": ["Plane-wave PAW DFT at 0 K in the DFT code. The structures are r²SCAN+rVV10's, and the other methods are single points on those, scaled to their own lattices. No measured binding energy was found. In cells of 1.5 to 2.25 times the area, those of 54 cases in wurtzites changed on average by 7% of their mean size (one more took another form), three in PbTiO₃ by 27% and nine in HfO₂ by 23%."], "members": [{"member": "HfO₂", "r²SCAN+rVV10": -0.013, "r²SCAN": -0.012, "PBEsol": -0.012, "LDA": -0.013, "HSE06": -0.012}, {"member": "Hf₀.₅Zr₀.₅O₂ (ordered, in planes that alternate along c)", "r²SCAN+rVV10": -0.013, "r²SCAN": -0.013, "PBEsol": -0.012, "LDA": -0.013, "HSE06": -0.012}, {"member": "ZrO₂", "r²SCAN+rVV10": -0.012, "r²SCAN": -0.012, "PBEsol": -0.011, "LDA": -0.011, "HSE06": -0.011}], "agreement": {"margin": 0.02, "all methods": {"on_each_member's_sign": {"agree": 0, "disagree": 0, "too_close_to_tell": 3}, "on_each_pair's_order": {"agree": 0, "disagree": 0, "too_close_to_tell": 3}}, "r²SCAN against r²SCAN+rVV10": {"on_each_member's_sign": {"agree": 0, "disagree": 0, "too_close_to_tell": 3}, "on_each_pair's_order": {"agree": 0, "disagree": 0, "too_close_to_tell": 3}, "mean_difference": 0.000333, "mean_absolute_difference_as_percent_of_the_mean_size": null, "mean_absolute_difference_in_changes_between_members_as_percent_of_their_mean_size": null}, "PBEsol against r²SCAN+rVV10": {"on_each_member's_sign": {"agree": 0, "disagree": 0, "too_close_to_tell": 3}, "on_each_pair's_order": {"agree": 0, "disagree": 0, "too_close_to_tell": 3}, "mean_difference": 0.001, "mean_absolute_difference_as_percent_of_the_mean_size": null, "mean_absolute_difference_in_changes_between_members_as_percent_of_their_mean_size": null}, "LDA against r²SCAN+rVV10": {"on_each_member's_sign": {"agree": 0, "disagree": 0, "too_close_to_tell": 3}, "on_each_pair's_order": {"agree": 0, "disagree": 0, "too_close_to_tell": 3}, "mean_difference": 0.000333, "mean_absolute_difference_as_percent_of_the_mean_size": null, "mean_absolute_difference_in_changes_between_members_as_percent_of_their_mean_size": null}, "HSE06 against r²SCAN+rVV10": {"on_each_member's_sign": {"agree": 0, "disagree": 0, "too_close_to_tell": 3}, "on_each_pair's_order": {"agree": 0, "disagree": 0, "too_close_to_tell": 3}, "mean_difference": 0.001, "mean_absolute_difference_as_percent_of_the_mean_size": null, "mean_absolute_difference_in_changes_between_members_as_percent_of_their_mean_size": null}}}, {"quantity": "the highest climb to pass the defect, in the harder direction, less the clean wall's barrier, in eV", "methods_and_checks": ["Plane-wave PAW DFT at 0 K in the DFT code. The structures are r²SCAN+rVV10's, and the other methods are single points on those, scaled to their own lattices. These barriers are for a periodic cell, and none has been checked against a measurement. In AlN eight defects' effects on one changed by 100% of their mean size, on average, in a cell of twice the area."], "members": [{"member": "HfO₂", "note": "Band 2 has a well on its way. Between its images the highest climbs, upwards and downwards, are 1.17 and 1.34 eV in r²SCAN+rVV10, while the other values count only its top and its ends. Switching carries one part of the defect along, and a wall that leaves it behind wasn't calculated.", "r²SCAN+rVV10": 0.782, "r²SCAN": 0.751, "PBEsol": 0.667, "LDA": 0.721, "HSE06": 0.779}, {"member": "Hf₀.₅Zr₀.₅O₂ (ordered, in planes that alternate along c)", "note": "Band 2 has more humps than its images resolve, so a lower form or path may have been missed. Band 2 has a well on its way. Between its images the highest climbs, upwards and downwards, are 1.00 and 1.36 eV in r²SCAN+rVV10, while the other values count only its top and its ends. Switching carries one part of the defect along, and a wall that leaves it behind wasn't calculated.", "r²SCAN+rVV10": 0.855, "r²SCAN": 0.811, "PBEsol": 0.73, "LDA": 0.822, "HSE06": 0.821}, {"member": "ZrO₂", "note": "Band 2 has more humps than its images resolve, so a lower form or path may have been missed. Band 2 has a well on its way. Between its images the highest climbs, upwards and downwards, are 0.94 and 1.32 eV in r²SCAN+rVV10, while the other values count only its top and its ends. Switching carries one part of the defect along, and a wall that leaves it behind wasn't calculated.", "r²SCAN+rVV10": 0.823, "r²SCAN": 0.777, "PBEsol": 0.711, "LDA": 0.807, "HSE06": 0.8}], "agreement": {"margin": 0.02, "all methods": {"on_each_member's_sign": {"agree": 3, "disagree": 0}, "on_each_pair's_order": {"agree": 2, "disagree": 0, "too_close_to_tell": 1}}, "r²SCAN against r²SCAN+rVV10": {"on_each_member's_sign": {"agree": 3, "disagree": 0}, "on_each_pair's_order": {"agree": 3, "disagree": 0}, "mean_difference": -0.0403, "mean_absolute_difference_as_percent_of_the_mean_size": 4.9, "mean_absolute_difference_in_changes_between_members_as_percent_of_their_mean_size": 20.5}, "PBEsol against r²SCAN+rVV10": {"on_each_member's_sign": {"agree": 3, "disagree": 0}, "on_each_pair's_order": {"agree": 2, "disagree": 0, "too_close_to_tell": 1}, "mean_difference": -0.117, "mean_absolute_difference_as_percent_of_the_mean_size": 14.3, "mean_absolute_difference_in_changes_between_members_as_percent_of_their_mean_size": 17.8}, "LDA against r²SCAN+rVV10": {"on_each_member's_sign": {"agree": 3, "disagree": 0}, "on_each_pair's_order": {"agree": 2, "disagree": 0, "too_close_to_tell": 1}, "mean_difference": -0.0367, "mean_absolute_difference_as_percent_of_the_mean_size": 4.5, "mean_absolute_difference_in_changes_between_members_as_percent_of_their_mean_size": 61.6}, "HSE06 against r²SCAN+rVV10": {"on_each_member's_sign": {"agree": 3, "disagree": 0}, "on_each_pair's_order": {"agree": 3, "disagree": 0}, "mean_difference": -0.02, "mean_absolute_difference_as_percent_of_the_mean_size": 2.4, "mean_absolute_difference_in_changes_between_members_as_percent_of_their_mean_size": 42.5}}}]}